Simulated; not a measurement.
{"subject": "Diffusion of N along the Σ5 (210)[001] symmetric tilt boundary of Au (fcc)", "series": ["Solutes and the host's own atoms diffusing along the Σ5 (210)[001] symmetric tilt boundary of Au (fcc), in which the moving element changes", "Diffusion of N along grain boundaries of Au (fcc), in which the boundary changes", "Diffusion of N along the Σ5 (210)[001] symmetric tilt boundary of metals, in which the host changes"], "method": "Plane-wave PAW r²SCAN, at a cutoff of 510 eV, with no spin–orbit coupling, zero-point energy, tunnelling or entropy. The periodic cell has 116 sites and one defect, 8.2 Å from its images. Its size is fixed, as are the atoms at its second boundary, 13.7 Å away. The perfect crystal's cell has 108 sites, and meshes that are about as dense. A learned potential proposed the defect's forms and the hops between them, some of several atoms at once, within about 4.5 Å of the boundary. An optimiser of ours then relaxed on r²SCAN's forces the forms that might be lowest, and the forms and saddles of the lowest routes, aiming at 0.03 eV/Å, on 5 k-points and with a Gaussian smearing of 0.25 eV. Those runs had no spin. Hops in which atoms pass from site to site in a ring round the cell were left out. Each relaxed hop was traced from end to end, in steps that move no atom by more than about 1 Å, so a short one may have no points but its ends and its top. No frequencies were calculated. Each energy is a single point on 26 k-points, with a search for lower electronic states, extrapolated from a smearing of 0.15 eV. There the program solves a few k-points and interpolates to the rest, and the search's trials take a coarser mesh. The other methods are such single points on r²SCAN's deciding structures, on 26 k-points, scaled to their own volume of Au: PBEsol (480 eV, lengths × 0.9893) and RPBE (480 eV, lengths × 1.0183). Lengths, charges and moments are r²SCAN's. A route is a chain of hops that carries N on without end, at least partly along the named direction, and its migration barrier is its highest point over that defect's lowest form. Each activation energy counts from the lowest state in its own cell, so where the boundary binds the mover it can have a higher one than the crystal and still carry more. An activation energy adds the cost of forming that defect from the lowest state of N in the same cell, with the host's atoms taken from or given to the perfect crystal. N was made to travel only as an interstitial.", "known_errors": "In random cases without a gap, a second search, twice as hard and on another potential, changed the easiest direction's value by 0.03 eV on average (2% of the mean value), and by over 0.1 eV in 4 of 32, and the other direction's by 0.02 eV on average (1% of the mean value), and by over 0.1 eV in 3 of 32. In tests, mostly of metals' grain boundaries, a new search in a cell of about twice the area changed the easiest direction's value by 0.15 eV on average (8% of the mean value), and by over 0.1 eV in 7 of 12, and the other direction's by 0.13 eV on average (6% of the mean value), and by over 0.1 eV in 3 of 11. One ordered boundary or interface at 0 K isn't a real one, which is more disordered and has many routes.", "lab_check": "This sort missed its lab check, of activation energies in metals. Differences between guests in one metal were off by 0.41 eV, or 148% of their measured size. Differences between metals' self-diffusion were off by 0.50 eV, or 54% of their measured size. Most guests' measurements are of the triple product, which includes segregation, and were compared with the route's top over the guest in the perfect crystal. The median of three of our higher-energy boundaries stood for a polycrystal. Each was taken in its easiest direction, though a real polycrystal needs the harder ones too.", "clean_boundary": {"method": "r²SCAN", "crystal": "fcc", "sigma": 5, "disorientation_deg": 36.87, "energy_J_m2": 0.393, "excess_volume_A": 0.35, "work_of_separation_J_m2": 1.65, "roomiest_hole_radius_A": 2.23, "roomiest_hole_radius_in_the_bulk_A": 2.06, "repeat_in_coincidence_cells": 4, "found_by": "A search of 22,169 trials on interatomic potentials, ranked by the learned PET-MAD, varied the grains' slide, the boundary's number of atoms and its repeat, at the crystal's composition. r²SCAN relaxed the lowest candidates, and this is the lowest of those that ended soundly, or the simplest that ties with it. Another form lies within 3% of its energy."}, "doubts": ["Some of these results are doubtful; see the notes after them."], "in_the_perfect_crystal": [{"defect": "N on a site", "searched": {"PET-MAD": {"starts": 5, "forms": 1}, "r²SCAN": {"forms": 1}}, "forms": [{"form": "A", "N": {"neighbours_A": {"Au": [2.08, 2.08, 2.09]}, "next_atom_beyond_those_A": 3.19, "Voronoi_volume_A3": 16.3, "from_the_nearest_Au_site_A": 1.33, "Bader_charge_e": -0.69}, "over_the_lowest_form_eV": {"r²SCAN": 0.0}}], "lowest_form_over_the_lowest_state_of_N_here_eV": {"r²SCAN": 0.34, "PBEsol": 0.34, "RPBE": 0.25}}, {"defect": "N as an interstitial", "searched": {"PET-MAD": {"starts": 23, "forms": 2, "paths": 8}, "r²SCAN": {"forms": 2, "paths": 1}}, "forms": [{"form": "A", "N": {"neighbours_A": {"Au": [2.07, 2.07, 2.07, 2.07]}, "next_atom_beyond_those_A": 3.42, "Voronoi_volume_A3": 13.1, "Bader_charge_e": -0.8}, "over_the_lowest_form_eV": {"r²SCAN": 0.0}}, {"form": "B", "N": {"neighbours_A": {"Au": [2.24, 2.24, 2.24, 2.24, 2.24, 2.24]}, "next_atom_beyond_those_A": 3.56, "Voronoi_volume_A3": 11.2, "Bader_charge_e": -0.85}, "over_the_lowest_form_eV": {"r²SCAN": 0.54}}], "lowest_form_over_the_lowest_state_of_N_here_eV": {"r²SCAN": 0.0, "PBEsol": 0.0, "RPBE": 0.0}, "main_hops": [{"hop": 1, "between_forms": ["A", "B"], "atoms_that_move_A": [["N", 1.79]], "N_at_the_top": {"neighbours_A": {"Au": [2.07, 2.08, 2.08]}, "next_atom_beyond_those_A": 2.62, "Voronoi_volume_A3": 12.3, "Bader_charge_e": -0.8}, "top_over_its_two_ends_eV": {"r²SCAN": [0.72, 0.18]}, "top_over_the_lowest_form_eV": {"r²SCAN": 0.72}}], "lowest_route_in_any_direction": {"hops_in_a_repeat": 2, "repeat_A": 2.91, "highest_hop": 1, "migration_barrier_eV": {"r²SCAN": 0.72, "PBEsol": 0.73, "RPBE": 0.66}}}], "at_the_boundary": [{"defect": "N on a site", "searched": {"PET-MAD": {"starts": 35, "forms": 22}, "r²SCAN": {"forms": 4}}, "forms": [{"form": "A", "N": {"height_A": 2.19, "neighbours_A": {"Au": [2.09, 2.09, 2.09, 2.13]}, "next_atom_beyond_those_A": 3.37, "Voronoi_volume_A3": 14.1, "from_the_nearest_Au_site_A": 1.38, "Bader_charge_e": -0.77}, "host_atoms_well_off_their_sites": 1, "over_the_lowest_form_eV": {"r²SCAN": 0.0}}], "lowest_form_over_the_lowest_state_of_N_here_eV": {"r²SCAN": 0.08, "PBEsol": 0.08, "RPBE": 0.07}}, {"defect": "N as an interstitial", "searched": {"PET-MAD": {"starts": 132, "forms": 87, "paths": 778}, "r²SCAN": {"forms": 27, "paths": 23, "further_tops_looked_at": 28}}, "forms": [{"form": "A", "N": {"height_A": 2.32, "neighbours_A": {"Au": [2.07, 2.1, 2.11, 2.13]}, "next_atom_beyond_those_A": 3.15, "Voronoi_volume_A3": 13.7, "Bader_charge_e": -0.77}, "over_the_lowest_form_eV": {"r²SCAN": 0.0}}, {"form": "B", "N": {"height_A": 2.32, "neighbours_A": {"Au": [2.07, 2.11, 2.11, 2.13]}, "next_atom_beyond_those_A": 3.15, "Voronoi_volume_A3": 13.7, "Bader_charge_e": -0.77}, "over_the_lowest_form_eV": {"r²SCAN": 0.02}}, {"form": "C", "N": {"height_A": 2.34, "neighbours_A": {"Au": [2.07, 2.09, 2.1, 2.12]}, "next_atom_beyond_those_A": 3.16, "Voronoi_volume_A3": 13.8, "Bader_charge_e": -0.77}, "over_the_lowest_form_eV": {"r²SCAN": 0.06}}, {"form": "D", "N": {"height_A": 1.67, "neighbours_A": {"Au": [2.09, 2.09, 2.11, 2.16]}, "next_atom_beyond_those_A": 3.12, "Voronoi_volume_A3": 13.8, "Bader_charge_e": -0.77}, "over_the_lowest_form_eV": {"r²SCAN": 0.24}}, {"form": "E", "N": {"height_A": 1.3, "neighbours_A": {"Au": [2.07, 2.11, 2.13, 2.23]}, "next_atom_beyond_those_A": 3.04, "Voronoi_volume_A3": 13.7, "Bader_charge_e": -0.76}, "over_the_lowest_form_eV": {"r²SCAN": 0.25}}, {"form": "F", "N": {"height_A": 0.42, "neighbours_A": {"Au": [2.12, 2.15, 2.15, 2.23, 2.57]}, "next_atom_beyond_those_A": 3.09, "Voronoi_volume_A3": 13.1, "Bader_charge_e": -0.77}, "over_the_lowest_form_eV": {"r²SCAN": 0.25}}, {"form": "G", "N": {"height_A": 0.67, "neighbours_A": {"Au": [2.08, 2.09, 2.11, 2.32]}, "next_atom_beyond_those_A": 3.13, "Voronoi_volume_A3": 13.6, "Bader_charge_e": -0.75}, "over_the_lowest_form_eV": {"r²SCAN": 0.26}}, {"form": "H", "N": {"height_A": 1.66, "neighbours_A": {"Au": [2.08, 2.09, 2.11, 2.16]}, "next_atom_beyond_those_A": 3.11, "Voronoi_volume_A3": 13.9, "Bader_charge_e": -0.76}, "over_the_lowest_form_eV": {"r²SCAN": 0.26}}, {"form": "I", "N": {"height_A": 0.43, "neighbours_A": {"Au": [2.12, 2.15, 2.15, 2.24, 2.58]}, "next_atom_beyond_those_A": 3.08, "Voronoi_volume_A3": 13.1, "Bader_charge_e": -0.77}, "over_the_lowest_form_eV": {"r²SCAN": 0.27}}, {"form": "J", "N": {"height_A": 1.41, "neighbours_A": {"Au": [2.11, 2.14, 2.14, 2.2]}, "next_atom_beyond_those_A": 2.94, "Voronoi_volume_A3": 13.5, "Bader_charge_e": -0.75}, "over_the_lowest_form_eV": {"r²SCAN": 0.28}}, {"form": "K", "N": {"height_A": 1.42, "neighbours_A": {"Au": [2.11, 2.14, 2.15, 2.2]}, "next_atom_beyond_those_A": 2.91, "Voronoi_volume_A3": 13.5, "Bader_charge_e": -0.75}, "over_the_lowest_form_eV": {"r²SCAN": 0.29}}, {"form": "L", "N": {"height_A": 0.41, "neighbours_A": {"Au": [2.07, 2.1, 2.13, 2.14]}, "next_atom_beyond_those_A": 3.24, "Voronoi_volume_A3": 13.9, "Bader_charge_e": -0.76}, "over_the_lowest_form_eV": {"r²SCAN": 0.29}}, {"form": "M", "N": {"height_A": 0.63, "neighbours_A": {"Au": [2.07, 2.07, 2.12, 2.13]}, "next_atom_beyond_those_A": 3.14, "Voronoi_volume_A3": 13.9, "Bader_charge_e": -0.76}, "host_atoms_well_off_their_sites": 5, "over_the_lowest_form_eV": {"r²SCAN": 0.31}}, {"form": "N", "N": {"height_A": 1.54, "neighbours_A": {"Au": [2.11, 2.12, 2.13, 2.13]}, "next_atom_beyond_those_A": 3.07, "Voronoi_volume_A3": 13.9, "Bader_charge_e": -0.76}, "over_the_lowest_form_eV": {"r²SCAN": 0.31}}, {"form": "O", "N": {"height_A": 0.43, "neighbours_A": {"Au": [2.08, 2.08, 2.15, 2.28]}, "next_atom_beyond_those_A": 2.81, "Voronoi_volume_A3": 12.9, "Bader_charge_e": -0.77}, "over_the_lowest_form_eV": {"r²SCAN": 0.34}}], "lowest_form_over_the_lowest_state_of_N_here_eV": {"r²SCAN": 0.0, "PBEsol": 0.0, "RPBE": 0.0}, "main_hops": [{"hop": 1, "between_forms": ["J", "D"], "atoms_that_move_A": [["N", 1.83]], "N_at_the_top": {"height_A": 1.21, "neighbours_A": {"Au": [2.07, 2.1, 2.15, 2.49, 2.56]}, "next_atom_beyond_those_A": 3.14, "Voronoi_volume_A3": 13.9, "Bader_charge_e": -0.76}, "top_over_its_two_ends_eV": {"r²SCAN": [0.14, 0.18]}, "top_over_the_lowest_form_eV": {"r²SCAN": 0.42}}, {"hop": 2, "between_forms": ["O", "G"], "atoms_that_move_A": [["N", 1.57]], "N_at_the_top": {"height_A": 0.07, "neighbours_A": {"Au": [2.01, 2.02, 2.02]}, "next_atom_beyond_those_A": 3.14, "Voronoi_volume_A3": 15.1, "Bader_charge_e": -0.68, "moment_muB": 0.61}, "top_over_its_two_ends_eV": {"r²SCAN": [0.1, 0.18]}, "top_over_the_lowest_form_eV": {"r²SCAN": 0.44}}, {"hop": 3, "between_forms": ["K", "H"], "atoms_that_move_A": [["N", 1.81]], "N_at_the_top": {"height_A": 1.2, "neighbours_A": {"Au": [2.07, 2.1, 2.15, 2.49, 2.55]}, "next_atom_beyond_those_A": 3.15, "Voronoi_volume_A3": 13.8, "Bader_charge_e": -0.76}, "top_over_its_two_ends_eV": {"r²SCAN": [0.16, 0.19]}, "top_over_the_lowest_form_eV": {"r²SCAN": 0.44}}, {"hop": 4, "between_forms": ["G", "N"], "atoms_that_move_A": [["N", 1.18]], "N_at_the_top": {"height_A": 1.2, "neighbours_A": {"Au": [2.09, 2.16, 2.22, 2.34, 2.51]}, "next_atom_beyond_those_A": 3.25, "Voronoi_volume_A3": 13.6, "Bader_charge_e": -0.76}, "top_over_its_two_ends_eV": {"r²SCAN": [0.2, 0.14]}, "top_over_the_lowest_form_eV": {"r²SCAN": 0.46}}, {"hop": 5, "between_forms": ["J", "L"], "atoms_that_move_A": [["N", 1.94], ["Au", 0.98]], "N_at_the_top": {"height_A": 0.45, "neighbours_A": {"Au": [2.08, 2.16, 2.2, 2.32, 2.39]}, "next_atom_beyond_those_A": 3.24, "Voronoi_volume_A3": 13.3, "Bader_charge_e": -0.77}, "top_over_its_two_ends_eV": {"r²SCAN": [0.21, 0.19]}, "top_over_the_lowest_form_eV": {"r²SCAN": 0.49}}, {"hop": 6, "between_forms": ["M", "E"], "atoms_that_move_A": [["N", 1.73], ["Au", 1.39], ["Au", 1.2], ["Au", 1.2], ["Au", 0.95]], "N_at_the_top": {"height_A": 0.75, "neighbours_A": {"Au": [2.01, 2.03, 2.05]}, "next_atom_beyond_those_A": 2.84, "Voronoi_volume_A3": 15.1, "Bader_charge_e": -0.68, "moment_muB": 0.56}, "top_over_its_two_ends_eV": {"r²SCAN": [0.21, 0.27]}, "top_over_the_lowest_form_eV": {"r²SCAN": 0.52}}, {"hop": 7, "between_forms": ["I", "J"], "atoms_that_move_A": [["N", 1.67]], "N_at_the_top": {"height_A": 0.58, "neighbours_A": {"Au": [2.09, 2.16, 2.18, 2.53, 2.54]}, "next_atom_beyond_those_A": 2.97, "Voronoi_volume_A3": 13.3, "Bader_charge_e": -0.75}, "top_over_its_two_ends_eV": {"r²SCAN": [0.25, 0.24]}, "top_over_the_lowest_form_eV": {"r²SCAN": 0.52}}, {"hop": 8, "between_forms": ["F", "K"], "atoms_that_move_A": [["N", 1.67]], "N_at_the_top": {"height_A": 0.57, "neighbours_A": {"Au": [2.1, 2.16, 2.18]}, "next_atom_beyond_those_A": 2.52, "Voronoi_volume_A3": 13.3, "Bader_charge_e": -0.75}, "top_over_its_two_ends_eV": {"r²SCAN": [0.27, 0.23]}, "top_over_the_lowest_form_eV": {"r²SCAN": 0.52}}], "lowest_route_along_[001]": {"hops_in_a_repeat": 9, "repeat_A": {"[001]": 8.25, "[1-20]": 0.0}, "highest_hop": 8, "migration_barrier_eV": {"r²SCAN": 0.52, "PBEsol": 0.45, "RPBE": 0.52}}, "lowest_route_along_[1-20]": {"hops_in_a_repeat": 14, "repeat_A": {"[001]": 0.0, "[1-20]": 9.22}, "highest_hop": 6, "migration_barrier_eV": {"r²SCAN": 0.52, "PBEsol": 0.55, "RPBE": 0.47}}}], "result": {"in the perfect crystal": {"carried_in_r²SCAN_by": "N as an interstitial", "activation_energy_eV": {"r²SCAN": 0.72, "PBEsol": 0.73, "RPBE": 0.66}}, "along [001]": {"carried_in_r²SCAN_by": "N as an interstitial", "activation_energy_eV": {"r²SCAN": 0.52, "PBEsol": 0.45, "RPBE": 0.52}}, "along [1-20]": {"carried_in_r²SCAN_by": "N as an interstitial", "activation_energy_eV": {"r²SCAN": 0.52, "PBEsol": 0.55, "RPBE": 0.47}}, "segregation_energy_eV_negative_if_bound": {"r²SCAN": -0.59, "PBEsol": -0.73, "RPBE": -0.52}, "easiest_top_over_the_lowest_state_in_the_perfect_crystal_eV": {"r²SCAN": -0.07, "PBEsol": -0.28, "RPBE": -0.06}, "easiest_direction_less_the_perfect_crystal_eV": {"r²SCAN": -0.21, "PBEsol": -0.28, "RPBE": -0.19}, "agreement": "The methods agree on the sign. In r²SCAN, PBEsol and RPBE the activation energy is lower along the boundary. They span 0.09 eV, or 32% of the largest.", "with_the_segregation_energy_counted": {"about": "That difference plus the segregation energy is the change in the activation energy of the flux of N, while it's dilute and in equilibrium with the perfect crystal. A strongly bound one soon fills its sites, and then gains less.", "easiest_direction_less_the_perfect_crystal_eV": {"r²SCAN": -0.8, "PBEsol": -1.01, "RPBE": -0.71}, "agreement": "The methods agree on the sign. In r²SCAN, PBEsol and RPBE that flux has a lower activation energy along the boundary. They span 0.30 eV, or 30% of the largest."}, "log10_rates": {"about": "The common logarithm of (kT/h) exp(−E/kT), per second, with that activation energy as E. The prefactor is assumed, and entropies and correlation are left out, so it may be off by a few powers of ten.", "at_100_C": {"easiest direction": {"r²SCAN": 5.9, "PBEsol": 6.8, "RPBE": 6.5, "spread": 0.9}, "perfect crystal": {"r²SCAN": 3.2, "PBEsol": 3.0, "RPBE": 4.0, "spread": 1.0}}, "at_400_C": {"easiest direction": {"r²SCAN": 9.3, "PBEsol": 9.8, "RPBE": 9.6, "spread": 0.5}, "perfect crystal": {"r²SCAN": 7.8, "PBEsol": 7.7, "RPBE": 8.2, "spread": 0.5}}}}, "structures": {"of": "N as an interstitial, at the boundary, relaxed in r²SCAN", "cell_A": [[8.249, 0.0, 0.0], [0.0, 9.2226, 0.0], [0.0, 0.0, 27.4484]], "boundary_at_z_A": 13.72, "symbols": "Au Au Au Au Au Au Au Au Au Au Au Au Au Au Au Au Au Au Au Au Au Au Au Au Au Au Au Au Au Au Au Au Au Au Au Au Au Au Au Au Au Au Au Au Au Au Au Au Au Au Au Au Au Au Au Au Au Au Au Au Au Au Au Au Au Au Au Au Au Au Au Au Au Au Au Au Au Au Au Au Au Au Au Au Au Au Au Au Au Au Au Au Au Au Au Au Au Au Au Au Au Au Au Au Au Au Au Au Au Au Au Au Au Au Au Au N", "lowest_form_A": [[4.62, 3.72, 0.49], [1.56, 3.72, 0.5], [7.22, 8.39, 0.56], [3.09, 1.33, 0.61], [7.22, 1.81, 1.34], [5.21, 6.38, 1.35], [0.98, 6.38, 1.35], [0.98, 1.77, 26.1], [5.21, 1.76, 26.1], [7.22, 6.43, 26.11], [3.09, 5.94, 26.84], [7.22, 3.78, 26.89], [1.56, 8.34, 26.95], [4.62, 8.33, 26.95], [5.07, 0.04, 2.18], [1.11, 0.03, 2.18], [7.22, 4.54, 2.21], [3.09, 4.75, 2.5], [5.13, 2.76, 3.11], [1.06, 2.76, 3.11], [3.1, 7.47, 3.11], [7.21, 7.36, 3.18], [3.09, 0.98, 3.99], [7.22, 0.91, 4.04], [5.2, 5.52, 4.15], [0.97, 5.52, 4.14], [1.04, 8.31, 4.96], [5.14, 8.31, 4.96], [7.22, 3.65, 5.02], [3.09, 3.65, 5.09], [5.14, 1.84, 5.88], [1.02, 1.83, 5.9], [3.08, 6.44, 5.9], [7.21, 6.46, 5.94], [3.07, 0.0, 6.81], [7.21, 0.0, 6.79], [1.03, 4.57, 6.88], [5.15, 4.58, 6.89], [1.01, 7.37, 7.72], [5.11, 7.38, 7.71], [7.23, 2.74, 7.78], [3.06, 2.74, 7.86], [5.12, 0.93, 8.61], [1.01, 0.92, 8.7], [3.04, 5.52, 8.68], [7.23, 5.53, 8.68], [7.19, 8.3, 9.51], [3.0, 8.28, 9.58], [1.0, 3.67, 9.7], [5.2, 3.67, 9.6], [0.95, 6.53, 10.52], [5.09, 6.41, 10.45], [7.14, 1.84, 10.57], [2.89, 1.68, 10.75], [5.1, 9.1, 11.22], [0.84, 0.03, 11.55], [7.11, 4.66, 11.47], [2.96, 4.86, 11.53], [7.07, 7.39, 12.32], [2.94, 7.57, 12.48], [0.77, 2.86, 12.49], [5.27, 3.24, 13.22], [0.92, 5.57, 13.22], [6.76, 0.78, 13.24], [3.8, 0.81, 13.42], [3.57, 5.5, 14.25], [6.65, 5.48, 14.26], [1.14, 0.83, 14.27], [5.18, 7.83, 14.52], [1.14, 7.44, 15.16], [3.04, 2.85, 15.1], [7.31, 2.83, 15.06], [3.21, 9.22, 16.05], [7.22, 9.19, 15.94], [1.07, 4.69, 15.96], [5.15, 4.44, 16.24], [3.19, 6.46, 16.9], [7.23, 6.46, 16.85], [5.23, 1.76, 16.9], [1.05, 1.87, 16.92], [5.22, 8.25, 17.77], [1.07, 8.32, 17.85], [3.06, 3.69, 17.92], [7.29, 3.7, 17.89], [7.26, 0.92, 18.74], [3.14, 0.93, 18.77], [1.05, 5.56, 18.78], [5.2, 5.55, 18.83], [3.13, 7.37, 19.66], [7.25, 7.38, 19.66], [5.18, 2.78, 19.68], [1.06, 2.77, 19.72], [5.19, 9.22, 20.57], [1.05, 9.21, 20.58], [7.24, 4.62, 20.64], [3.11, 4.62, 20.65], [7.23, 1.85, 21.5], [3.12, 1.84, 21.54], [1.05, 6.45, 21.56], [5.18, 6.46, 21.56], [3.11, 8.28, 22.37], [7.24, 8.27, 22.44], [5.16, 3.7, 22.47], [1.05, 3.71, 22.48], [0.99, 0.92, 23.3], [5.22, 0.92, 23.31], [7.23, 5.52, 23.4], [3.1, 5.59, 23.45], [7.22, 2.75, 24.27], [3.1, 2.86, 24.31], [1.07, 7.37, 24.34], [5.13, 7.37, 24.34], [3.1, 0.14, 24.95], [7.22, 9.15, 25.24], [1.12, 4.65, 25.27], [5.07, 4.65, 25.27], [4.19, 3.2, 11.41]], "top_of_the_easiest_route_A": [[4.62, 3.72, 0.49], [1.56, 3.72, 0.5], [7.22, 8.39, 0.56], [3.09, 1.33, 0.61], [7.22, 1.81, 1.34], [5.21, 6.38, 1.35], [0.98, 6.38, 1.35], [0.98, 1.77, 26.1], [5.21, 1.76, 26.1], [7.22, 6.43, 26.11], [3.09, 5.94, 26.84], [7.22, 3.78, 26.89], [1.56, 8.34, 26.95], [4.62, 8.33, 26.95], [5.08, 0.04, 2.18], [1.13, 0.03, 2.18], [7.23, 4.54, 2.2], [3.1, 4.76, 2.49], [5.15, 2.76, 3.1], [1.08, 2.76, 3.1], [3.11, 7.47, 3.14], [7.24, 7.37, 3.18], [3.12, 0.98, 3.99], [7.25, 0.91, 4.04], [5.24, 5.54, 4.13], [1.01, 5.54, 4.14], [1.08, 8.32, 4.98], [5.19, 8.32, 4.97], [7.26, 3.67, 5.01], [3.14, 3.68, 5.06], [5.21, 1.85, 5.86], [1.07, 1.85, 5.88], [3.16, 6.46, 5.92], [7.26, 6.47, 5.95], [3.14, 0.01, 6.8], [7.28, 0.01, 6.81], [1.09, 4.62, 6.86], [5.24, 4.62, 6.88], [1.11, 7.38, 7.75], [5.22, 7.4, 7.78], [7.29, 2.77, 7.78], [3.16, 2.78, 7.74], [5.24, 0.96, 8.59], [1.08, 0.94, 8.64], [3.21, 5.53, 8.7], [7.3, 5.54, 8.71], [7.37, 8.3, 9.58], [3.13, 8.32, 9.55], [1.1, 3.72, 9.6], [5.29, 3.66, 9.67], [1.17, 6.46, 10.52], [5.31, 6.38, 10.59], [7.29, 1.85, 10.58], [3.19, 1.91, 10.41], [5.24, 9.11, 11.19], [1.14, 0.05, 11.5], [7.3, 4.56, 11.51], [3.32, 4.59, 11.46], [7.44, 7.4, 12.38], [3.18, 7.44, 12.34], [1.2, 2.79, 12.3], [5.29, 3.24, 13.04], [1.22, 5.42, 13.16], [6.81, 0.86, 13.17], [3.52, 1.09, 12.96], [3.78, 5.44, 14.14], [6.9, 5.31, 14.23], [1.03, 0.92, 14.33], [5.51, 7.62, 14.4], [0.9, 7.41, 15.02], [3.01, 2.91, 15.05], [7.17, 2.72, 15.19], [2.96, 9.16, 16.14], [7.16, 9.22, 16.01], [0.97, 4.66, 15.96], [5.16, 4.46, 16.23], [3.08, 6.39, 16.8], [7.14, 6.45, 16.87], [5.07, 1.73, 16.94], [0.99, 1.88, 16.99], [5.11, 8.21, 17.79], [0.97, 8.26, 17.84], [3.02, 3.68, 17.87], [7.22, 3.67, 17.94], [7.16, 0.9, 18.77], [3.05, 0.9, 18.81], [1.0, 5.53, 18.77], [5.11, 5.53, 18.83], [3.05, 7.35, 19.63], [7.18, 7.35, 19.66], [5.11, 2.76, 19.71], [1.01, 2.76, 19.74], [5.12, 9.2, 20.58], [0.98, 9.2, 20.59], [7.19, 4.61, 20.66], [3.06, 4.61, 20.65], [7.19, 1.84, 21.5], [3.07, 1.83, 21.56], [1.0, 6.44, 21.55], [5.13, 6.45, 21.56], [3.06, 8.26, 22.37], [7.19, 8.26, 22.43], [5.13, 3.7, 22.49], [1.02, 3.7, 22.49], [0.96, 0.92, 23.31], [5.2, 0.92, 23.31], [7.2, 5.52, 23.41], [3.08, 5.59, 23.45], [7.2, 2.75, 24.28], [3.08, 2.86, 24.33], [1.05, 7.37, 24.34], [5.11, 7.36, 24.34], [3.09, 0.14, 24.94], [7.21, 9.15, 25.24], [1.11, 4.65, 25.27], [5.06, 4.65, 25.27], [4.12, -0.16, 14.47]]}, "notes_on_the_results": {"doubts": ["For N as an interstitial, at the boundary: its highest hop along [1-20] moves 5 atoms at once, by 6.5 Å in all, in a cell only 8.2 Å wide, so its barrier may depend on that width."]}, "run_times": ["search for forms and paths on the learned potential PET-MAD, 17 runs (108 to 117 atoms): 2 to 400 s each on 8 vCPUs (AMD EPYC, Intel Xeon).", "search for forms and paths on the learned potential PET-MAD (117 atoms): 4,517 s on 16 vCPUs (AMD EPYC).", "force constants on the learned potential PET-MAD, from which DFT's optimiser starts, 22 runs (116 to 117 atoms): 28 to 131 s each on 8 vCPUs (AMD EPYC, Intel Xeon).", "r²SCAN relaxations of forms, paths and saddles in the DFT code, 25 runs (116 to 117 atoms): 16 to 145 s each on one H100.", "r²SCAN single point, with a search for lower electronic states, in the DFT code, 30 runs (108 to 117 atoms): 38 to 64 s each on one H100.", "PBEsol stresses of the perfect crystal, for its lattice, in the DFT code (1 atoms): 5 s on 16 vCPUs (AMD EPYC).", "PBEsol single point, with a search for lower electronic states, in the DFT code, 12 runs (108 to 117 atoms): 24 to 40 s each on one H100.", "RPBE stresses of the perfect crystal, for its lattice, in the DFT code (1 atoms): 8 s on 16 vCPUs (AMD EPYC).", "RPBE single point, with a search for lower electronic states, in the DFT code, 12 runs (108 to 117 atoms): 15 to 39 s each on one H100.", "r²SCAN relaxations of forms, paths and saddles in the DFT code (117 atoms): 1,228 s on 16 vCPUs (AMD EPYC 9755).", "r²SCAN relaxations of forms, paths and saddles in the DFT code, 4 runs (108 to 109 atoms): 170 to 601 s each on 8 vCPUs (AMD EPYC, AMD EPYC 9755)."]}